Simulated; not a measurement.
{"formula": "Rb3Pt2O6", "space_group": "R-3", "property": "Bader charges", "method": {"name": "r²SCAN, with Bader's analysis of the density", "program": "our DFT code", "known_error": "In our tests on over 100 crystals, our DFT code's and VASP's mean charges of an element differed by 0.01 e in the median, and by about 0.3 e at most, in perchlorates, where our DFT code's match a calculation with all the electrons."}, "notes": ["Sites are numbered by element in the order of the structure's list, and are given only where an element's atoms differ by 0.05 e or more.", "A Bader charge is not an oxidation state: in a salt it's usually smaller, and in an alloy it also counts how the atoms share the space.", "Our own script averages the atoms' charges, and gives any maximum of the density on a bond between two like atoms of a non-metal or metalloid to those atoms.", "Electrons between the atoms, as in an electride, count as an atom's unless the density has a maximum there.", "The values leave out spin–orbit coupling.", "The remaining notes are on the crystal's structure and ground state.", "Without a U, r²SCAN can turn an insulating oxide or halide with moments into a metal.", "r²SCAN can give a metal moments that are too large, or that the real one lacks, and can choose the wrong order."], "caution": "The crystal's structure or ground state is in some doubt; see the notes after the results.", "structure": {"cell": {"a": 11.145, "c": 11.144}, "sites": [["Rb", "18f", 0.0212, 0.3914, 0.3506], ["Pt", "3a", 0, 0, 0], ["Pt", "3b", 0, 0, 0.5], ["Pt", "6c", 0, 0, 0.2498], ["O", "18f", 0.0174, 0.1384, 0.3753], ["O", "18f", 0.0205, 0.14, 0.875]], "relaxed_in": "r²SCAN", "starting_structure": "a guess, made by putting other elements into another crystal's structure, and relaxing or resizing it with learned potentials"}, "values": {"mean_charges_e": {"Rb": 0.87, "Pt": 1.6, "O": -0.97}, "charges_of_unlike_sites_e": {"Pt1": 1.58, "Pt2": 1.63, "Pt3": 1.59}, "mean_basin_volumes_Å3": {"Rb": 26.4, "Pt": 13.5, "O": 15.2}}, "ground_state": {"method": "r²SCAN", "program": "our DFT code", "energy_above_hull_meV_per_atom": 0, "magnetic_order": "ferromagnetic", "kind_of_order_is_decided_in_this_method": false}, "notes_on_the_results": {"notes": ["The remaining notes are on the crystal's structure and ground state.", "The magnetic order is undecided, since the lowest states are too close to rank with confidence.", "The ground state's Fermi level lies about 0.3 eV below a gap of about 2.4 eV, with 2 holes between them for every 22 atoms.", "The moments vanish in a run with spin–orbit coupling, so the magnetic order that is given may exist only without it."]}, "run_times": {"this_property": ["Our DFT code, r²SCAN single point with Bader charges (22 atoms, 320 k-points, spin-polarised): 40 s on 16 vCPUs (AMD EPYC)."]}}